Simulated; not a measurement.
{"material": "F-43m ZnS(110) on Fm-3m Mg₂Ge(110)", "family": "junctions of semiconductors and insulators", "design": {"substrate": "Mg2Ge", "film": "ZnS", "fit": 1}, "method": "One abrupt interface between two stoichiometric slabs in vacuum, at 0 K, with the film strained to the substrate. Indices are on the axes of each space group's standard setting. Each crystal was relaxed beforehand in r²SCAN+rVV10 in VASP. The learned potential PET-MAD ranked its faces and endings, and with D3 chose the arrangement, and but for magnetic metals and some other magnets set the film's thinning and inner displacements and each slab's far face, which DFT holds as they are. r²SCAN+rVV10 in our DFT code (PAW, 480 eV, dipole correction) relaxed up to 6 Å on each side of the interface, and the same atoms of each slab alone, for up to three pairs of endings. The values are those of the pair with the highest work of separation less the cost of its two cuts, which is the potential's less what the bare slabs gain in DFT. Band edges are those of the unstrained bulk crystals in HSE06, plus any spin–orbit shift from r²SCAN in VASP, lined up by the atoms' potentials in each slab's middle, and followed to the interface along any field there.", "check_against_measurements": {"summary": "The valence offsets were compared with published measurements on 103 pairs, whatever face was measured, and the conduction offsets on 40, many of them derived from measured gaps. They were 0.91 and 0.93 eV off (root mean square). Half of the valence offsets were within 0.38 eV, but 19 missed by over 1 eV, and the worst by 3.9 eV. Sorted afterwards, those with a face that is said to be made neutral by a partly filled plane, or with a warning of a field, did no better than predicting no change, and those with a gap of over 6 eV were about 1.2 eV off. The work and the dipole are unchecked. About a fifth of the library was added after this comparison: most of its magnets, ordered alloys and semimetals, every crystal of over 24 atoms, and those with Pr, Nd or a noble gas.", "properties": {"valence offset": {"bar": "missed, with a mean error in a change of 0.92 eV, against a bar of 0.35 and 1.76 for predicting no change", "least_change_taken_as_resolved": "0.95 eV"}, "conduction offset": {"bar": "missed, with a mean error in a change of 0.70 eV, against a bar of 0.35 and 1.42 for predicting no change", "least_change_taken_as_resolved": "0.95 eV"}}}, "known_limit": "Our DFT code often warns that a k-mesh, which is shifted off Γ, lacks the crystal's symmetry. For 107 bulk crystals with that warning, the HSE06 gaps were within 0.1 eV of VASP's. Its effect on the slabs is untested.", "warnings": ["Nothing tests how far the two crystals would react in time, or whether this interface could be grown. Other faces, endings or oxygen contents can give very different values."], "substrate": {"formula": "Mg2Ge", "space_group": "Fm-3m", "lattice_lengths_A": [6.343, 6.343, 6.343], "face": "(110)", "cells_in_the_ending": 1, "outer_planes_before_relaxing": "Mg₂Ge, Mg₂Ge at 2.2 Å", "on_the_relaxed_bare_face": "each element's outermost atom lies at a depth of 0.0 Å for Ge and 0.1 Å for Mg", "hse06_gap_eV": 0.42, "r2scan_rvv10_gap_without_spin_orbit_coupling_eV": 0.39, "spin_orbit_coupling_included": true, "bare_ionisation_energy_eV": 4.12, "bare_electron_affinity_eV": 3.7}, "film": {"formula": "ZnS", "space_group": "F-43m", "lattice_lengths_A": [5.37, 5.37, 5.37], "face": "(110)", "cells_in_the_ending": 1, "outer_planes_before_relaxing": "ZnS, ZnS at 1.9 Å", "on_the_relaxed_bare_face": "each element's outermost atom lies at a depth of 0.0 Å for S and 0.5 Å for Zn", "note": "The lattice lengths are the unstrained crystal's, and the bare levels the strained film's.", "hse06_gap_eV": 3.4, "r2scan_rvv10_gap_without_spin_orbit_coupling_eV": 2.7, "spin_orbit_coupling_included": true, "bare_ionisation_energy_eV": 6.76, "bare_electron_affinity_eV": 3.36}, "fit": "4 cells of ZnS(110) on 3 of Mg₂Ge(110), with [1-10] along [1-1-2], in 85.3 Å² and 170 atoms; the film is strained by +2.3% and +2.3% in the plane and −1.5% along its normal", "values": {"valence_offset_eV": -2.15, "conduction_offset_eV": 0.84, "work_of_separation_J_per_m2": 0.72, "shortest_distance_across_A": 2.4, "interface_dipole_eV": 0.49, "alignment": "straddling (type I), with the lower conduction edge in Mg₂Ge and the higher valence edge in Mg₂Ge"}, "standard_errors": {}, "definitions": {"valence_offset_eV": "The film's valence edge less the substrate's.", "conduction_offset_eV": "The film's conduction edge less the substrate's.", "work_of_separation_J_per_m2": "The energy to part the interface into two relaxed slabs, with the film still strained.", "shortest_distance_across_A": "The shortest distance between an atom of the substrate and one of the film.", "interface_dipole_eV": "How far joining raises the film's levels against the substrate's, from where a common vacuum level puts them."}, "search": ["the learned potential PET-MAD, with D3's dispersion, relaxed 32 placings, and has a work of separation of 0.81 J/m² for this one", "Mg₂Ge ends, before relaxing and in one cell of its face, in Mg₂Ge, Mg₂Ge at 2.2 Å", "ZnS ends, before relaxing and in one cell of its face, in ZnS, ZnS at 1.9 Å"], "other_endings": [], "bonding": "shortest distance across 2.40 Å (S–Ge, the film's atom first); contacts within 1.17 times their covalent radii and 0.7 Å of both atoms' shortest: S–Ge 1.2 per nm² at 2.40 Å, Zn–Ge 2.3 per nm² at 2.44–2.46 Å, S–Mg 5.9 per nm² at 2.59–2.87 Å, Zn–Mg 4.7 per nm² at 2.69–2.98 Å", "structure": {"cell_A": [[4.485, 6.342, 0.0], [-8.97, 6.342, 0.0], [0.0, 0.0, 53.76]], "symbols": "Mg Mg Ge Mg Mg Ge Mg Mg Ge Mg Mg Ge Mg Mg Ge Mg Mg Ge Mg Mg Ge Mg Mg Ge Mg Mg Ge Mg Mg Ge Mg Mg Ge Mg Mg Ge Mg Mg Ge Mg Mg Ge Mg Mg Ge Mg Mg Ge Mg Mg Ge Mg Mg Ge Mg Mg Ge Mg Mg Ge Mg Mg Ge Mg Mg Ge Mg Mg Ge Mg Mg Ge Mg Mg Ge Mg Mg Ge Mg Mg Ge Mg Mg Ge Mg Mg Ge Mg Mg Ge Zn S Zn S Zn S Zn S Zn S Zn S Zn S Zn S Zn S Zn S Zn S Zn S Zn S Zn S Zn S Zn S Zn S Zn S Zn S Zn S Zn S Zn S Zn S Zn S Zn S Zn S Zn S Zn S Zn S Zn S Zn S Zn S Zn S Zn S Zn S Zn S Zn S Zn S Zn S Zn S", "substrate_atoms": 90, "positions_from_the_learned_potential_A": [[-4.48, 10.97, 7.32], [-4.48, 8.06, 7.32], [-2.24, 9.51, 7.22], [-2.24, 7.95, 9.47], [-2.24, 11.07, 9.47], [-4.48, 6.34, 9.44], [-4.48, 11.1, 11.74], [-4.48, 7.93, 11.74], [-2.24, 9.51, 11.74], [-2.24, 7.93, 13.98], [-6.73, 4.76, 13.98], [-4.48, 6.34, 13.98], [-4.48, 11.1, 16.22], [-4.48, 7.93, 16.22], [-2.24, 9.51, 16.22], [-2.24, 7.93, 18.46], [-2.24, 11.1, 18.46], [-4.48, 6.34, 18.46], [-4.48, 11.1, 20.71], [-4.48, 7.93, 20.71], [-2.24, 9.51, 20.71], [-2.25, 7.91, 22.94], [-2.25, 11.1, 22.95], [-4.49, 6.33, 22.99], [-4.49, 11.09, 25.15], [-4.51, 7.94, 25.24], [-2.26, 9.47, 25.17], [-2.24, 7.96, 27.53], [-6.72, 4.77, 27.27], [-4.37, 6.25, 27.47], [0.0, 4.63, 7.32], [0.0, 1.71, 7.32], [-6.73, 9.51, 7.22], [-6.73, 7.95, 9.47], [2.24, 4.73, 9.47], [0.0, 0.0, 9.44], [-0.0, 4.76, 11.74], [0.0, 1.59, 11.74], [2.24, 3.17, 11.74], [-6.73, 7.93, 13.98], [2.24, 4.76, 13.98], [0.0, 0.0, 13.98], [-0.0, 4.76, 16.22], [0.0, 1.59, 16.22], [2.24, 3.17, 16.22], [-6.73, 7.93, 18.46], [2.24, 4.76, 18.46], [0.0, 0.0, 18.46], [-0.0, 4.76, 20.71], [0.0, 1.59, 20.71], [2.24, 3.17, 20.71], [-6.72, 7.94, 22.95], [2.25, 4.77, 22.92], [0.0, 0.01, 22.92], [-0.01, 4.75, 25.12], [0.04, 1.61, 25.17], [2.25, 3.21, 25.13], [-6.75, 8.03, 27.4], [2.27, 4.72, 27.5], [-8.89, 6.34, 27.31], [-4.48, 4.63, 7.32], [0.0, 8.06, 7.32], [-2.24, 3.17, 7.22], [-2.24, 1.61, 9.47], [-2.24, 4.73, 9.47], [0.0, 6.34, 9.44], [-4.48, 4.76, 11.74], [-0.0, 7.93, 11.74], [-2.24, 3.17, 11.74], [2.24, 7.93, 13.98], [-2.24, 4.76, 13.98], [0.0, 6.34, 13.98], [-4.48, 4.76, 16.22], [-0.0, 7.93, 16.22], [-2.24, 3.17, 16.22], [2.24, 7.93, 18.46], [-2.24, 4.76, 18.46], [0.0, 6.34, 18.46], [-4.48, 4.76, 20.71], [-0.0, 7.93, 20.71], [-2.24, 3.17, 20.71], [2.25, 7.92, 22.96], [-2.24, 4.75, 22.97], [-0.0, 6.34, 22.9], [-4.49, 4.66, 25.19], [-0.02, 7.95, 25.12], [-2.24, 3.14, 25.26], [2.32, 7.76, 27.53], [-2.05, 4.76, 27.44], [-0.02, 6.41, 27.17], [-1.56, 8.98, 46.0], [-4.08, 3.63, 46.54], [-5.23, 9.21, 44.65], [-3.02, 10.02, 44.58], [-1.86, 9.2, 42.69], [-1.89, 6.84, 42.73], [-2.99, 2.86, 40.84], [-3.02, 10.02, 40.84], [-1.87, 9.21, 38.97], [-4.14, 3.67, 38.97], [-5.24, 9.21, 37.1], [-3.02, 10.02, 37.1], [-1.87, 9.21, 35.23], [-1.9, 6.85, 35.23], [-5.23, 9.22, 33.37], [-3.01, 10.0, 33.31], [-1.95, 9.17, 31.38], [-1.88, 6.82, 31.38], [-5.46, 9.44, 29.3], [-2.95, 9.78, 29.36], [2.93, 5.81, 46.0], [-8.56, 6.8, 46.54], [-0.74, 6.03, 44.65], [1.47, 6.85, 44.58], [2.62, 6.03, 42.69], [-6.37, 10.01, 42.73], [-7.48, 6.04, 40.84], [1.47, 6.85, 40.84], [2.61, 6.04, 38.97], [0.34, 0.5, 38.97], [-0.75, 6.04, 37.1], [1.47, 6.85, 37.1], [2.61, 6.04, 35.23], [2.59, 3.67, 35.23], [-0.79, 6.03, 33.33], [1.43, 6.85, 33.41], [2.73, 5.99, 31.69], [-6.34, 10.02, 31.49], [-0.52, 6.15, 29.57], [1.68, 6.98, 29.91], [-3.8, 5.81, 46.0], [-1.84, 6.8, 46.54], [-7.47, 6.03, 44.65], [-5.26, 6.85, 44.58], [-4.11, 6.03, 42.69], [-4.13, 3.67, 42.73], [-0.75, 6.04, 40.84], [-5.26, 6.85, 40.84], [-4.11, 6.04, 38.97], [-1.9, 6.85, 38.97], [-7.48, 6.04, 37.1], [-5.26, 6.85, 37.1], [-4.11, 6.04, 35.23], [-4.14, 3.67, 35.23], [-7.41, 6.02, 33.4], [-5.23, 6.87, 33.34], [-4.13, 6.12, 31.42], [-4.27, 3.78, 31.6], [-7.84, 6.03, 29.51], [-5.42, 6.78, 29.55], [0.68, 2.64, 46.0], [-6.32, 9.97, 46.54], [-2.99, 2.86, 44.65], [-0.77, 3.68, 44.58], [0.38, 2.86, 42.69], [-8.61, 6.84, 42.73], [-5.24, 9.21, 40.84], [-0.78, 3.67, 40.84], [0.37, 2.86, 38.97], [2.59, 3.67, 38.97], [-2.99, 2.86, 37.1], [-0.78, 3.67, 37.1], [0.37, 2.86, 35.23], [0.34, 0.5, 35.23], [-3.0, 2.86, 33.42], [-0.78, 3.66, 33.31], [0.43, 2.87, 31.44], [-8.55, 6.84, 31.53], [-2.7, 2.82, 30.39], [-0.82, 3.67, 29.51]], "relaxed_positions_A": [[-4.48, 10.97, 7.32], [-4.48, 8.06, 7.32], [-2.24, 9.51, 7.22], [-2.24, 7.95, 9.47], [-2.24, 11.07, 9.47], [-4.48, 6.34, 9.44], [-4.48, 11.1, 11.74], [-4.48, 7.93, 11.74], [-2.24, 9.51, 11.74], [-2.24, 7.93, 13.98], [-6.73, 4.76, 13.98], [-4.48, 6.34, 13.98], [-4.48, 11.1, 16.22], [-4.48, 7.93, 16.22], [-2.24, 9.51, 16.22], [-2.24, 7.93, 18.46], [-2.24, 11.1, 18.46], [-4.48, 6.34, 18.46], [-4.48, 11.1, 20.71], [-4.48, 7.93, 20.71], [-2.24, 9.51, 20.71], [-2.25, 7.91, 22.94], [-2.26, 11.1, 22.95], [-4.49, 6.33, 23.01], [-4.48, 11.11, 25.15], [-4.52, 7.96, 25.23], [-2.27, 9.48, 25.17], [-2.24, 7.96, 27.53], [-6.71, 4.76, 27.29], [-4.37, 6.25, 27.51], [0.0, 4.63, 7.32], [0.0, 1.71, 7.32], [-6.73, 9.51, 7.22], [-6.73, 7.95, 9.47], [2.24, 4.73, 9.47], [0.0, 0.0, 9.44], [0.0, 4.76, 11.74], [0.0, 1.59, 11.74], [2.24, 3.17, 11.74], [-6.73, 7.93, 13.98], [2.24, 4.76, 13.98], [0.0, 0.0, 13.98], [0.0, 4.76, 16.22], [0.0, 1.59, 16.22], [2.24, 3.17, 16.22], [-6.73, 7.93, 18.46], [2.24, 4.76, 18.46], [0.0, 0.0, 18.46], [0.0, 4.76, 20.71], [0.0, 1.59, 20.71], [2.24, 3.17, 20.71], [-6.73, 7.95, 22.94], [2.25, 4.77, 22.92], [0.0, 0.02, 22.94], [-0.01, 4.74, 25.11], [0.05, 1.61, 25.18], [2.24, 3.22, 25.11], [-6.75, 8.04, 27.39], [2.29, 4.71, 27.5], [-8.87, 6.36, 27.34], [-4.48, 4.63, 7.32], [0.0, 8.06, 7.32], [-2.24, 3.17, 7.22], [-2.24, 1.61, 9.47], [-2.24, 4.73, 9.47], [0.0, 6.34, 9.44], [-4.48, 4.76, 11.74], [0.0, 7.93, 11.74], [-2.24, 3.17, 11.74], [2.24, 7.93, 13.98], [-2.24, 4.76, 13.98], [0.0, 6.34, 13.98], [-4.48, 4.76, 16.22], [0.0, 7.93, 16.22], [-2.24, 3.17, 16.22], [2.24, 7.93, 18.46], [-2.24, 4.76, 18.46], [0.0, 6.34, 18.46], [-4.48, 4.76, 20.71], [0.0, 7.93, 20.71], [-2.24, 3.17, 20.71], [2.25, 7.92, 22.96], [-2.24, 4.75, 22.96], [-0.0, 6.34, 22.91], [-4.5, 4.65, 25.17], [-0.03, 7.94, 25.13], [-2.25, 3.13, 25.27], [2.31, 7.74, 27.52], [-2.06, 4.74, 27.44], [-0.02, 6.39, 27.18], [-1.56, 8.99, 46.02], [-4.08, 3.63, 46.56], [-5.23, 9.21, 44.67], [-3.02, 10.02, 44.6], [-1.87, 9.21, 42.71], [-1.89, 6.84, 42.75], [-2.99, 2.87, 40.86], [-3.02, 10.02, 40.86], [-1.87, 9.21, 38.99], [-4.14, 3.68, 38.99], [-5.24, 9.21, 37.12], [-3.02, 10.02, 37.12], [-1.87, 9.21, 35.25], [-1.9, 6.85, 35.25], [-5.23, 9.22, 33.38], [-3.0, 10.0, 33.34], [-1.94, 9.17, 31.39], [-1.89, 6.82, 31.4], [-5.47, 9.41, 29.32], [-2.96, 9.78, 29.38], [2.93, 5.81, 46.02], [-8.57, 6.81, 46.56], [-0.75, 6.04, 44.67], [1.47, 6.85, 44.6], [2.62, 6.04, 42.71], [-6.37, 10.01, 42.75], [-7.48, 6.04, 40.86], [1.46, 6.85, 40.86], [2.61, 6.04, 38.99], [0.34, 0.51, 38.99], [-0.75, 6.04, 37.12], [1.46, 6.85, 37.12], [2.61, 6.04, 35.25], [2.58, 3.68, 35.25], [-0.79, 6.03, 33.34], [1.43, 6.85, 33.44], [2.73, 6.01, 31.69], [-6.34, 10.03, 31.51], [-0.52, 6.14, 29.58], [1.65, 7.0, 29.93], [-3.8, 5.81, 46.02], [-1.84, 6.81, 46.56], [-7.47, 6.04, 44.67], [-5.26, 6.85, 44.6], [-4.11, 6.04, 42.71], [-4.13, 3.67, 42.75], [-0.75, 6.04, 40.86], [-5.26, 6.85, 40.86], [-4.12, 6.04, 38.99], [-1.9, 6.85, 38.99], [-7.48, 6.04, 37.12], [-5.26, 6.85, 37.12], [-4.12, 6.04, 35.25], [-4.14, 3.68, 35.25], [-7.41, 6.02, 33.41], [-5.23, 6.87, 33.37], [-4.13, 6.12, 31.43], [-4.26, 3.78, 31.63], [-7.83, 6.03, 29.53], [-5.42, 6.8, 29.6], [0.68, 2.64, 46.02], [-6.32, 9.98, 46.56], [-2.99, 2.87, 44.67], [-0.78, 3.68, 44.6], [0.38, 2.86, 42.71], [-8.61, 6.84, 42.75], [-5.24, 9.21, 40.86], [-0.78, 3.68, 40.86], [0.37, 2.87, 38.99], [2.58, 3.68, 38.99], [-2.99, 2.87, 37.12], [-0.78, 3.68, 37.12], [0.37, 2.87, 35.25], [0.34, 0.51, 35.25], [-3.0, 2.86, 33.43], [-0.78, 3.66, 33.34], [0.44, 2.88, 31.46], [-8.55, 6.84, 31.56], [-2.68, 2.83, 30.41], [-0.8, 3.68, 29.56]], "largest_force_eV_per_A": 0.037}, "run_times": ["structure search with the learned potential PET-MAD and D3 (170 atoms): 335 s on 16 vCPUs (AMD EPYC).", "r²SCAN+rVV10 potentials and edges of a bulk crystal in our DFT code, 2 runs (2 to 3 atoms): 4 s each on 16 vCPUs (AMD EPYC).", "HSE06 band edges of a bulk crystal in our DFT code, 2 runs (2 to 3 atoms): 9 s each on 16 vCPUs (AMD EPYC, Intel Xeon).", "r²SCAN+rVV10 relaxation of a slab in our DFT code, 3 runs (80 to 170 atoms): 29 to 307 s each on 16 vCPUs (AMD EPYC, Intel Xeon).", "r²SCAN+rVV10 single point of a slab in our DFT code, 3 runs (80 to 170 atoms): 49 to 310 s each on 16 vCPUs (AMD EPYC, Intel Xeon)."]}